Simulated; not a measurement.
{"property": "ideal tensile strength", "host": "GaAs", "host_structure": "zinc-blende", "load": "tension along [1 1 1]", "guest": "Bi on 1 of 8 As sites", "cell": "Ga8As7Bi", "series": ["The ideal strength of zinc-blende GaAs in tension along [1 1 1], with a guest on 1 of 8 As sites", "The ideal strength of zinc-blende GaAs in tension along [1 1 1], by its share of Bi on As sites"], "definition": "The crystal is stretched along [1 1 1], which is z, with its atoms and the other five stresses relaxed. The x axis is along [1 -1 0]. The guests form an ordered, neutral superlattice, whether or not so much would dissolve. Its planes of guests can set the peak, so a random solution's strength may be quite different. The ideal strength is the first peak of the true stress against the engineering strain, along a path that keeps the cell's periodicity and the symmetry that the load leaves. It is an upper bound for a crystal with no defects, and real ones usually fail far below it.", "method": "r²SCAN, PBEsol and RPBE each relaxed the crystal and followed its own path, in VASP 6.6.1 (a patched build), in a cell of 16 atoms with 216 k-points and Gaussian smearing of 0.1 eV. All values are from plane waves to 600 eV and the PAW datasets Ga_h, As_d and Bi_d_GW. Stresses were corrected for the basis's Pulay stress. An optimiser of ours relaxed whatever the load's symmetry leaves free, until what was left should change the stress by about 1% or 0.02 GPa, though a point, even the peak, can be some 6% high where the crystal is about to give way. The highest point was then nudged, within that symmetry, and relaxed again more tightly. A fall of under 2% or 0.1 GPa isn't counted as a peak. The peak is the highest calculated point, so its strain can be off by half a step, and its stress can be about 2% low. HSE06 is a single point at r²SCAN's peak, on 8 k-points. Its stress is the slope of its energy along that path, with r²SCAN's change to the finer mesh added, so it only estimates its own peak. The runs had no spin, and at the highest stress a start from parallel moments found no lower state. With no load, the cell was also relaxed from a shake, which found nothing over 0.015 eV lower. It was then relaxed with each unlike bond of the guest pulled open by 1 Å, which found nothing over 0.01 eV lower. The pure host's path, on its own usual k-mesh, was tested near its highest stress, and further back if it was unstable there. The test took the phonons by finite displacements (Phonopy), at the 16 wavevectors of a supercell of 32 atoms with 54 k-points, and long waves in every direction from the elastic constants under that stress. It misses instabilities at other wavevectors, and any that has healed by that strain. Wavevectors are in the conventional cell's reciprocal vectors. Gaps are those on the k-mesh. There is no spin–orbit coupling, zero-point motion or temperature.", "known_errors": "Values of this sort haven't been checked against measurements. In a sample of cases, a finer k-mesh with less smearing moved most peaks by under 1%, but several metals' by up to 7%. Where a curve pauses, the mesh can also decide whether that pause counts as the first peak, and so change the value severalfold. Single points in a second code, our DFT code, on the same structures gave most peak stresses within 2%, and all over 1 GPa within 6%. Where PBEsol's peak was estimated in the same way as HSE06's, as a test, it missed that functional's own by 1% at the median, but by over 10% in a few cases. ", "doubts": ["Some of these results are doubtful; see the notes after them."], "peak_stress_GPa": {"r2SCAN": 11.4, "PBEsol": 11.2, "RPBE": 8.25, "HSE06": 11.8}, "agreement": "The methods span 3.55 GPa, or 33% of their mean size.", "strain_at_the_peak_percent": {"r2SCAN": 15.0, "PBEsol": 15.0, "RPBE": 13.6}, "how_the_path_ends": {"r2SCAN, PBEsol and RPBE": "The stress passes through a smooth peak."}, "earlier_instability": "Whether a distortion that the path forbids sets in earlier wasn't tested. In r²SCAN, in the pure host, no tested phonon or long wave is clearly unstable at a strain of 15.0%, where the stress is 100% of its highest.", "pure_host_peak_stress_on_the_same_k_points_GPa": {"r2SCAN": 13.1, "PBEsol": 12.9, "RPBE": 9.57}, "change_from_the_pure_host_percent": {"r2SCAN": -13.0, "PBEsol": -13.1, "RPBE": -13.7}, "agreement_on_the_change": "The methods agree on the sign. They span 0.7 percentage points, or 5% of their mean size.", "unstrained_crystal": {"space_group": "F-43m (216)", "conventional_cell_to_which_the_indices_refer_as_a_mean_over_the_supercell": {"r2SCAN": {"a_ang": 5.756}, "PBEsol": {"a_ang": 5.747}, "RPBE": {"a_ang": 5.899}}, "volume_that_the_guest_adds_good_to_about_1_r2SCAN_ang3": 16.9, "structure_r2SCAN": {"cell_ang": [[-4.07, -2.35, 6.647], [4.07, -2.35, 6.647], [0.0, 4.7, 6.647]], "atoms_ang": ["Ga 0.000 0.000 -0.124", "Ga 0.000 2.467 3.365", "As 0.000 2.351 5.815", "Ga 2.137 -1.234 3.365", "As 2.036 -1.175 5.815", "Ga 2.042 1.179 6.644", "As 2.036 1.175 9.140", "Ga -2.137 -1.234 3.365", "As -2.036 -1.175 5.815", "Ga -2.042 1.179 6.644", "As -2.036 1.175 9.140", "Ga 0.000 -2.357 6.644", "As 0.000 -2.351 9.140", "Ga 0.000 0.000 9.978", "As 0.000 0.000 12.463", "Bi 0.000 0.000 2.493"]}}, "path_r2SCAN": {"columns": ["strain_percent", "stress_GPa", "energy_meV_per_atom", "volume_change_percent", "strain_along_x_percent", "strain_along_y_percent", "the_Ga–As_bond_that_stretches_most_ang", "gap_eV"], "rows": ["0.0 | -0.01 | 0.0 | 0.0 | 0.0 | 0.0 | 2.496 | 0.18", "1.0 | 1.27 | 0.9 | 0.7 | -0.2 | -0.2 | 2.514 | 0.11", "2.5 | 3.06 | 5.7 | 1.7 | -0.4 | -0.4 | 2.541 | 0.0", "5.0 | 5.83 | 22.2 | 3.5 | -0.7 | -0.7 | 2.592 | 0.0", "7.5 | 8.21 | 48.0 | 5.3 | -1.0 | -1.0 | 2.654 | 0.0", "10.0 | 10.0 | 81.3 | 7.4 | -1.2 | -1.2 | 2.731 | 0.0", "12.5 | 11.2 | 119.9 | 9.5 | -1.3 | -1.3 | 2.825 | 0.0", "15.0 | 11.4 | 160.9 | 11.7 | -1.4 | -1.4 | 2.966 | 0.0", "16.2 | 11.3 | 181.4 | 12.9 | -1.4 | -1.4 | 3.033 | 0.0", "17.5 | 10.3 | 200.9 | 14.1 | -1.4 | -1.4 | 3.228 | 0.0"]}, "path_PBEsol_strain_percent_and_stress_GPa": "0.0 0.0; 1.0 1.16; 2.5 2.84; 5.0 5.44; 7.5 7.61; 10.0 9.41; 12.5 10.7; 15.0 11.2; 16.2 11.1; 17.5 10.8", "path_RPBE_strain_percent_and_stress_GPa": "0.0 -0.02; 1.0 0.98; 2.5 2.42; 5.0 4.55; 7.5 6.29; 10.0 7.55; 12.5 8.24; 13.6 8.25; 15.0 8.19; 17.5 6.37", "at_the_highest_stress_r2SCAN": {"space_group": "R3m (160)", "stresses_xx_yy_zz_yz_xz_xy_GPa_tension_positive": [0.0, 0.0, 11.4, 0.0, 0.0, 0.0], "bonds_in_the_cell_with_their_lengths_unstrained_and_here_ang": ["3 Ga–As: 2.50 to 2.97", "1 Ga–As: 2.48 to 2.87", "3 Ga–As: 2.45 to 2.74", "1 Ga–Bi: 2.62 to 2.89", "3 Ga–Bi: 2.62 to 2.67", "3 Ga–As: 2.45 to 2.48", "6 Ga–As: 2.45 to 2.47", "6 Ga–As: 2.50 to 2.50", "3 Ga–As: 2.48 to 2.48", "3 Ga–As: 2.50 to 2.49"], "structure": {"cell_ang": [[-4.012, -2.316, 7.644], [4.012, -2.316, 7.644], [0.0, 4.632, 7.644]], "atoms_ang": ["Ga 0.000 0.000 -0.120", "Ga 0.000 2.414 3.921", "As 0.000 2.312 6.660", "Ga 2.091 -1.207 3.921", "As 2.002 -1.156 6.660", "Ga 2.015 1.164 7.598", "As 2.019 1.166 10.564", "Ga -2.091 -1.207 3.921", "As -2.002 -1.156 6.660", "Ga -2.015 1.164 7.598", "As -2.019 1.166 10.564", "Ga 0.000 -2.327 7.598", "As 0.000 -2.331 10.564", "Ga 0.000 0.000 11.452", "As 0.000 0.000 14.323", "Bi 0.000 0.000 2.773"]}}, "gaps_there_on_HSE06's_mesh_eV": {"HSE06": 0.0, "r2SCAN": 0.0}, "notes_on_the_results": {"doubts": ["HSE06's estimate is rough, since on its coarser k-mesh the same estimate of r²SCAN's own stress is 10% off."]}, "run_times": ["r²SCAN relaxation of the crystal, in VASP, 2 runs (2 atoms): 92 to 220 s each on 16 vCPUs (AMD EPYC).", "r²SCAN relaxations of the crystal with its guest, in VASP (16 atoms): 5,641 s on 32 vCPUs (Intel Xeon).", "r²SCAN relaxation of the crystal, in VASP (16 atoms): 3,318 s on 32 vCPUs (AMD EPYC).", "r²SCAN relaxations along the path, in VASP, 6 runs (16 atoms): 1,301 to 3,201 s each on 32 vCPUs (AMD EPYC, Intel Xeon).", "r²SCAN relaxations along the path, in VASP, 3 runs (2 atoms): 482 to 1,261 s each on 16 vCPUs (AMD EPYC).", "r²SCAN phonons and stiffness of the unstrained crystal, in VASP (32 atoms): 3,883 s on 32 vCPUs (AMD EPYC).", "r²SCAN phonons and stiffness of the strained crystal, in VASP (32 atoms): 9,867 s on 32 vCPUs (AMD EPYC).", "r²SCAN single point at the peak, and a trial of moments, in VASP (16 atoms): 1,157 s on 32 vCPUs (AMD EPYC).", "HSE06 single point at the peak, in VASP (16 atoms): 2,182 s on 32 vCPUs (AMD EPYC).", "r²SCAN single point at the peak, in VASP (16 atoms): 196 s on 32 vCPUs (Intel Xeon).", "PBEsol relaxation of the crystal, in VASP (16 atoms): 231 s on 32 vCPUs (AMD EPYC).", "PBEsol relaxations along the path, in VASP, 2 runs (16 atoms): 947 to 1,285 s each on 32 vCPUs (AMD EPYC).", "PBEsol relaxation of the crystal, in VASP (2 atoms): 13 s on 16 vCPUs (AMD EPYC).", "PBEsol relaxations along the path, in VASP (2 atoms): 256 s on 16 vCPUs (AMD EPYC).", "RPBE relaxation of the crystal, in VASP (16 atoms): 337 s on 32 vCPUs (AMD EPYC).", "RPBE relaxations along the path, in VASP, 2 runs (16 atoms): 1,279 to 1,347 s each on 32 vCPUs (AMD EPYC, Intel Xeon).", "RPBE relaxation of the crystal, in VASP (2 atoms): 30 s on 16 vCPUs (AMD EPYC).", "RPBE relaxations along the path, in VASP (2 atoms): 300 s on 16 vCPUs (AMD EPYC)."]}